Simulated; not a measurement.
{"reaction": "WH2Cp2 + CH3 → WHCp2 + CH4", "what": "Abstraction in the gas: CH3 takes H from W.", "abbreviations": {"Cp": "cyclopentadienyl, C5H5"}, "about": "One reaction of two uncharged molecules in the gas. The first is a precursor for atomic layer or chemical vapour deposition, a fragment of one or the product of its earlier exchanges, and the other a co-reactant, etchant, by-product or radical that it may meet. Such reactions run where doses overlap, and are only analogues of those on a surface. The reaction was listed by rule, so the same pair may react faster in another way, and its molecules may never have been made. Each is taken as a monomer, though some, such as BH3 and many of Al's, dimerise. Formulas show which atoms are joined, and no multiple bonds.", "method": {"program": "PySCF 2.15.1, in Gaussian basis sets with density fitting. Elements beyond Kr have scalar-relativistic core potentials, and lighter ones no relativity.", "search": "The learned potential OrbMol-v2 searched each molecule's shapes, conformers and spins. It sought the path from random guesses with the bonds half made, and by drawing the free molecules together, and followed each saddle down on both sides. Isomers of one complex are taken to interconvert freely.", "structures": "The lowest few forms of each molecule and the lowest path's saddles were relaxed in ωB97X-D3(BJ), in def2-TZVP with def2-SVP on C and H. So were that path's intermediates, and the reactants' complex and the deepest one where the potential binds them by over 34 kJ/mol, in one whole spin. That functional also gave the harmonic vibrations (by finite differences), the dipoles, the Mayer bond orders and the Hirshfeld charges, whose free atoms are spherical, spin-restricted Hartree–Fock ones.", "energies": "Single points on those structures in def2-TZVPD, with no counterpoise correction. ωB97M-V is the main method, and each molecule has the spin that is lowest in it. Open shells are unrestricted, and so is a singlet saddle, pair's complex or molecule with a partly filled d shell, where ωB97X-D3(BJ) finds that lower. Those states were tested for stability only in that functional, from which the others start. The d⁰ molecules of Cr, Ru and Os were tested too, unless a doubt says otherwise, but are taken as open shells only where all four functionals prefer that by 8 kJ/mol or more, since exact exchange favours it. Other singlet molecules are restricted and untested. r²SCAN has no exact exchange, and usually puts barriers too low. Spin–orbit coupling is left out, but for the levels of free O, OH and halogen atoms, which are from separate first-order PBE0 runs in our DFT code.", "thermal_terms": "Ideal gases at 1 bar, of rigid rotors with unscaled harmonic vibrations, each in one conformer. The entropy of modes under about 100 cm⁻¹ is damped by Grimme's formula. All the methods share these terms.", "rates": "Transition-state theory from the free reactants over each saddle, with Eckart's tunnelling. That is in series with their meeting, as hard spheres 5 Å across, and with the products' parting, by detailed balance with such a meeting (or for a single product, with its falling apart at kT/h). They're forward rates, in the limit of high pressure, with any complex in a steady state. An error of 10 kJ/mol changes one eightfold at 300 °C. The shared entropies' error can be tenfold too, and isn't in the spread."}, "known_errors": ["Against measurements on small molecules, ωB97M-V missed three of our five marks. Its reaction enthalpies are off by 7 kJ/mol on average (8%) in 27 cases with no transition metal, which passed, and by 20 (24%) in 14 with one, which missed. Its 16 rates of abstraction are off threefold on average, which passed. Its 12 other rates are off twentyfold, and their changes between like cases by 106%, which missed. The worst are its only two of transition metals: Ti(NMe2)4 with NH3 is ten million times too slow, for no known reason, and Fe(CO)4 with H2, which changes spin, 20,000 times too fast. Its 20 activation energies are off by 7 kJ/mol (42%), which missed. In that order CCSD(T), which lacks that Ti case, is off by 6%, 16%, elevenfold, eightfold and 21%. Four more cases have no calculated rate. Nearly all the rates are of silanes and germanes, and none is of Mo, W, Ru, Rh or Ir, nor of an exchange between centres, a silylation, an addition to an oxo or a transfer of O.", "In 47 random cases with a rate, most of them small, a separate search from other random starts gave one over ten times higher in 1 (2%), by 300,000 times, and over ten times lower in 2.", "DFT refines only the potential's lowest saddle for a stage, unless that fails. "], "molecules": {"WH2Cp2": {"spin": "singlet", "reacting_bonds": ["W–H 1.70 Å, order 0.90"], "charges_e": ["W +0.17"], "dipole_D": 1.55, "symmetry_number": 2}, "CH3": {"spin": "doublet", "dipole_D": 0.0, "symmetry_number": 6}, "WHCp2": {"spin": "doublet", "charges_e": ["W +0.20"], "dipole_D": 1.03, "symmetry_number": 2}, "CH4": {"spin": "singlet", "reacting_bonds": ["C–H 1.10 Å, order 1.00"], "dipole_D": 0.0, "symmetry_number": 12}}, "reaction_enthalpy_at_298_K_kJ_mol": {"ωB97M-V": -136.0, "PW6B95-D3(BJ)": -134.0, "PBE0-D3(BJ)": -130.1, "r²SCAN-D4": -119.0, "range": "17.0 kJ/mol, 13% of their mean size", "signs": "agree"}, "of_which_zero_point_kJ_mol": 13.8, "reaction_entropy_at_298_K_J_mol_K": 1.2, "ωB97M-V_reaction_free_energy_at_1_bar_kJ_mol": {"100 °C": -136.1, "200 °C": -135.6, "300 °C": -134.9, "400 °C": -133.9}, "paths": [{"whole_spin": "doublet", "tries": 224, "path": "The lowest found. A lower one may exist.", "stages": [{"saddle_between": "the reactants' complex and the products' complex, by descents on the potential, whose saddle is like this one", "imaginary_mode_cm-1": "286i", "enthalpy_over_the_free_reactants_at_298_K_kJ_mol": {"ωB97M-V": 9.2, "PW6B95-D3(BJ)": 3.2, "PBE0-D3(BJ)": 1.2, "r²SCAN-D4": 2.9, "range": "8.0 kJ/mol, of values near zero", "signs": "too near zero to tell"}, "of_which_zero_point_kJ_mol": 3.0, "entropy_at_298_K_J_mol_K": -115.3, "parting": ["W–H 1.74 Å, order 0.78"], "forming": ["C–H 1.90 Å, order 0.12"], "charge_on_the_first_reactants_atoms_e": 0.03, "spin_on_them": 0.21, "structure_Å": "W 0.00 0.00 0.00; C -1.41 0.04 -1.78; H -1.67 0.93 -2.35; C -0.39 -0.91 -2.12; H 0.31 -0.81 -2.94; C -0.42 -1.97 -1.18; H 0.26 -2.82 -1.17; C -1.46 -1.72 -0.23; H -1.76 -2.38 0.57; C -2.08 -0.48 -0.62; H -2.95 -0.03 -0.14; C -0.96 1.33 1.50; H -2.04 1.44 1.59; C -0.10 2.16 0.70; H -0.39 3.00 0.08; C 1.24 1.74 0.96; H 2.14 2.15 0.50; C 1.21 0.66 1.88; H 2.08 0.12 2.24; C -0.15 0.39 2.22; H -0.48 -0.34 2.96; H 1.27 0.44 -1.05; H 1.22 -1.19 0.37; C 2.42 -2.54 0.95; H 1.82 -2.92 1.79; H 3.27 -1.90 1.18; H 2.46 -3.14 0.04"}], "lowest_complexes_found": [{"what": "the reactants' complex", "enthalpy_over_the_free_reactants_at_298_K_kJ_mol": {"ωB97M-V": -5.8, "PW6B95-D3(BJ)": -5.7, "PBE0-D3(BJ)": -6.5, "r²SCAN-D4": -4.4, "range": "2.1 kJ/mol, of values near zero", "signs": "agree"}, "entropy_at_298_K_J_mol_K": -96.4, "parting": ["W–H 1.70 Å, order 0.89"], "forming": ["C–H 3.42 Å, order 0.00"], "charge_on_the_first_reactants_atoms_e": 0.01, "spin_on_them": 0.01}]}], "rates": {"°C": [100, 200, 300, 400], "log10_rate_constant_cm3_per_molecule_and_s": {"ωB97M-V": [-13.8, -13.4, -13.2, -13.0], "PW6B95-D3(BJ)": [-13.0, -12.8, -12.6, -12.5], "PBE0-D3(BJ)": [-12.7, -12.6, -12.4, -12.3], "r²SCAN-D4": [-12.9, -12.7, -12.6, -12.5], "range": [1.1, 0.8, 0.8, 0.7]}, "ωB97M-V_log10_chance_per_collision": [-4.6, -4.3, -4.0, -3.9], "ωB97M-V_limited_at_300_°C_by": "a saddle", "ωB97M-V_tunnelling_factor_at_the_highest_saddle": [1.1, 1.0, 1.0, 1.0]}, "doubts": ["An open 5d shell has strong spin–orbit coupling, which is left out, and can move these energies by tens of kJ/mol."], "run_times": ["search over shapes, conformers and spins, with the learned potential OrbMol-v2, 4 runs (4 to 23 atoms): 9 to 240 s each on 4 vCPUs (AMD EPYC, Intel Xeon).", "ωB97X-D3(BJ) relaxations and vibrations, and single points in four functionals, in PySCF, 2 runs (22 to 23 atoms): 2,770 to 3,398 s each on 8 vCPUs (AMD EPYC, Intel Xeon).", "ωB97X-D3(BJ) relaxations and vibrations, and single points in four functionals, in PySCF, 2 runs (4 to 5 atoms): 15 to 17 s each on 4 vCPUs (AMD EPYC).", "search for a reaction's path, with the learned potential OrbMol-v2, 2 runs (27 atoms): 730 to 941 s each on 16 vCPUs (AMD EPYC, Intel Xeon).", "ωB97X-D3(BJ) saddle search and vibrations, and single points in four functionals, in PySCF (27 atoms): 5,311 s on 8 vCPUs (AMD EPYC).", "ωB97X-D3(BJ) relaxation of a complex, its vibrations, and single points in four functionals, in PySCF (27 atoms): 5,776 s on 8 vCPUs (Intel Xeon)."]}